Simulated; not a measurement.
{"series": "C at the Σ5 (210)[001] symmetric tilt boundary of bcc metals", "what_changes": "the host", "about": "These values are gathered from the members' own records, and the series may have further members that aren't given here. A pair of members is compared in the methods that have both. The methods disagree on it if two put it in opposite orders, each by more than any stated margin, and it's otherwise too close to tell if one is within that margin. Signs are counted likewise. A percentage is null where the mean size is within the margin. Agreement between methods doesn't show that they're right.", "quantities": [{"quantity": "segregation energy, in eV: the guest's lowest form at the boundary less its lowest in the bulk, so negative where it's bound", "methods_and_checks": ["r²SCAN relaxations, from a learned potential's search, with the other methods as single points on those structures, scaled to their own lattices. They're at 0 K, with one guest in a small periodic cell. In our tests on 14 cases in metals, twice the area moved the lowest segregation energy by 0.04 eV on average (6% of the mean size, and at most 0.20 eV), and the change in the work of separation by 0.05 eV on average (5% of the mean size, and at most 0.39 eV). Harder searches on other potentials found a form over 0.05 eV lower, in the bulk or at the boundary, in none of 40 random cases, and on the faces in 1 of 40. This sort missed its lab check, of segregation energies in metals. Differences between guests' enthalpies in one metal were off by 0.43 eV, or 139% of their measured size. The median of three of our higher-energy boundaries stood for a polycrystal. Ours is the lowest site's energy at 0 K, while a measurement is made hot, and averages over many sites."], "members": [{"member": "Nb", "r²SCAN": -0.74, "PBEsol": -0.95, "RPBE": -0.76}, {"member": "Mo", "r²SCAN": -2.31, "PBEsol": -2.34, "RPBE": -2.1}, {"member": "W", "r²SCAN": -2.87, "PBEsol": -2.76, "RPBE": -2.61}], "agreement": {"margin": 0.05, "all methods": {"on_each_member's_sign": {"agree": 3, "disagree": 0}, "on_each_pair's_order": {"agree": 3, "disagree": 0}}, "PBEsol against r²SCAN": {"on_each_member's_sign": {"agree": 3, "disagree": 0}, "on_each_pair's_order": {"agree": 3, "disagree": 0}, "mean_difference": -0.0433, "mean_absolute_difference_as_percent_of_the_mean_size": 5.9, "mean_absolute_difference_in_changes_between_members_as_percent_of_their_mean_size": 15.0}, "RPBE against r²SCAN": {"on_each_member's_sign": {"agree": 3, "disagree": 0}, "on_each_pair's_order": {"agree": 3, "disagree": 0}, "mean_difference": 0.15, "mean_absolute_difference_as_percent_of_the_mean_size": 8.3, "mean_absolute_difference_in_changes_between_members_as_percent_of_their_mean_size": 13.1}}}, {"quantity": "change in the ideal work of separation, in eV for each guest, when the boundary is parted into two free faces, with the guest in its lowest form on or just under either face", "methods_and_checks": ["r²SCAN relaxations, from a learned potential's search, with the other methods as single points on those structures, scaled to their own lattices. They're at 0 K, with one guest in a small periodic cell. In our tests on 14 cases in metals, twice the area moved the lowest segregation energy by 0.04 eV on average (6% of the mean size, and at most 0.20 eV), and the change in the work of separation by 0.05 eV on average (5% of the mean size, and at most 0.39 eV). Harder searches on other potentials found a form over 0.05 eV lower, in the bulk or at the boundary, in none of 40 random cases, and on the faces in 1 of 40. This sort passed its lab check, of the sign of a guest's effect on cohesion in metals. Most of those measurements are loose, and the size of the change is unchecked."], "members": [{"member": "Nb", "r²SCAN": 0.49, "PBEsol": 0.58, "RPBE": 0.45}, {"member": "Mo", "r²SCAN": -0.2, "PBEsol": -0.07, "RPBE": -0.18}, {"member": "W", "r²SCAN": -0.53, "PBEsol": -0.46, "RPBE": -0.47}], "agreement": {"margin": 0.05, "all methods": {"on_each_member's_sign": {"agree": 3, "disagree": 0}, "on_each_pair's_order": {"agree": 3, "disagree": 0}}, "PBEsol against r²SCAN": {"on_each_member's_sign": {"agree": 3, "disagree": 0}, "on_each_pair's_order": {"agree": 3, "disagree": 0}, "mean_difference": 0.0967, "mean_absolute_difference_as_percent_of_the_mean_size": 23.8, "mean_absolute_difference_in_changes_between_members_as_percent_of_their_mean_size": 5.9}, "RPBE against r²SCAN": {"on_each_member's_sign": {"agree": 3, "disagree": 0}, "on_each_pair's_order": {"agree": 3, "disagree": 0}, "mean_difference": 0.0133, "mean_absolute_difference_as_percent_of_the_mean_size": 9.8, "mean_absolute_difference_in_changes_between_members_as_percent_of_their_mean_size": 9.8}}}]}